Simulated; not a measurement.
{"formula": "Sb2P4O13", "space_group": "C2/c", "property": "band gap", "method": {"name": "HSE06, without phonons or spin–orbit coupling, but for the values that name the coupling", "program": "dft"}, "notes": ["HSE06's band edges were sought on its k-mesh, at points where the ground state's bands lie at or near their edges, and where its own levels pointed to a narrower gap. So a place that symmetry doesn't fix is usually taken from those bands, and is only rough.", "The change that spin–orbit coupling makes to the gap is from HSE06 made self-consistent with it.", "Coordinates of k are in the reciprocal axes of the conventional cell."], "values": {"band_gap_eV": 5.96, "gap_type": "indirect, but nearly direct", "valence_top_at": "near k = (0, 0.4, 0.01)", "conduction_bottom_at": "near k = (0, 0.59, 0)", "least_direct_gap_eV": 5.98, "least_direct_gap_at": "near k = (0, 0.59, 0)", "band_gap_with_spin_orbit_eV": 5.87, "least_direct_gap_with_spin_orbit_eV": 5.9}, "structure": {"cell": {"a": 11.96, "b": 6.713, "c": 13.45, "beta": 107.49}, "sites": [["Sb", "8f", 0.2016, 0.0108, 0.0728], ["P", "8f", 0.0136, 0.3759, 0.3621], ["P", "8f", 0.2266, 0.4905, 0.6612], ["O", "4e", 0, 0.2812, 0.25], ["O", "8f", 0.0042, 0.2162, 0.4343], ["O", "8f", 0.0929, 0.4712, 0.6601], ["O", "8f", 0.118, 0.484, 0.8893], ["O", "8f", 0.2009, -0.0037, 0.7241], ["O", "8f", 0.2442, 0.3245, 0.1034], ["O", "8f", 0.2513, 0.3088, 0.6053]], "relaxed_in": "r²SCAN+rVV10", "starting_structure": "a guess, made by putting other elements into another crystal's structure, and relaxing or resizing it with learned potentials"}, "ground_state": {"method": "r²SCAN+rVV10", "program": "dft", "energy_above_hull_meV_per_atom": 0, "band_gap_eV": 5.09, "band_gap_with_spin_orbit_eV": 5.01, "magnetic_order": "none"}, "notes_on_the_results": {"notes": ["At their nearest, the two edges' k-points lie 0.18 Å⁻¹ apart."], "on_the_method": {"known_error": "In our tests on crystals other than halides to which it gave 4 to 6 eV, HSE06 missed 14 measured band gaps by 0.4 eV on average, nearly always too narrow, and 28 edges of absorption by as much, either way."}}, "run_times": {"this_property": ["HSE06 single point with band energies, 2 runs (38 atoms): 29 s (9 k-points, bands at 2 k-points) and 56 s (15 k-points, bands at 7 k-points) on 16 vCPUs (AMD EPYC).", "HSE06+SOC single point with band energies (38 atoms, 9 k-points, bands at 2 k-points): 2.9 min on 32 vCPUs (AMD EPYC).", "Together these used 1.9 vCPU-hours."]}}